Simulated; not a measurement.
{"material": "R-3c NdAlO₃(11-20) on C222₁ Y₃TaO₇(100)", "family": "junctions of semiconductors and insulators", "design": {"substrate": "Y3TaO7", "film": "NdAlO3", "fit": 1}, "method": "One abrupt interface between two stoichiometric slabs in vacuum, at 0 K, with the film strained to the substrate. Indices are on the axes of each space group's standard setting. Each crystal was relaxed beforehand in r²SCAN+rVV10 in VASP. The learned potential PET-MAD ranked its faces and endings, and with D3 chose the arrangement, and but for magnetic metals and some other magnets set the film's thinning and inner displacements and each slab's far face, which DFT holds as they are. r²SCAN+rVV10 in our DFT code (PAW, 480 eV, dipole correction) relaxed up to 6 Å on each side of the interface, and the same atoms of each slab alone, for up to three pairs of endings. The values are those of the pair with the highest work of separation less the cost of its two cuts, which is the potential's less what the bare slabs gain in DFT. Band edges are those of the unstrained bulk crystals in HSE06, plus any spin–orbit shift from r²SCAN in VASP, lined up by the atoms' potentials in each slab's middle, and followed to the interface along any field there.", "check_against_measurements": {"summary": "The valence offsets were compared with published measurements on 103 pairs, whatever face was measured, and the conduction offsets on 40, many of them derived from measured gaps. They were 0.91 and 0.93 eV off (root mean square). Half of the valence offsets were within 0.38 eV, but 19 missed by over 1 eV, and the worst by 3.9 eV. Sorted afterwards, those with a face that is said to be made neutral by a partly filled plane, or with a warning of a field, did no better than predicting no change, and those with a gap of over 6 eV were about 1.2 eV off. The work and the dipole are unchecked. About a fifth of the library was added after this comparison: most of its magnets, ordered alloys and semimetals, every crystal of over 24 atoms, and those with Pr, Nd or a noble gas.", "properties": {"valence offset": {"bar": "missed, with a mean error in a change of 0.92 eV, against a bar of 0.35 and 1.76 for predicting no change", "least_change_taken_as_resolved": "0.95 eV"}, "conduction offset": {"bar": "missed, with a mean error in a change of 0.70 eV, against a bar of 0.35 and 1.42 for predicting no change", "least_change_taken_as_resolved": "0.95 eV"}}}, "warnings": ["The 4f electrons of Nd are held in the core, as for a trivalent atom, by pslibrary's PAW files with an added f projector that was set by agreement with VASP.", "In real NdAlO₃, 4f levels can lie inside this gap, which may then be narrower by half an eV or more, and neither code has them.", "Nothing tests how far the two crystals would react in time, or whether this interface could be grown. Other faces, endings or oxygen contents can give very different values."], "caution": "Some of these results are doubtful; see the notes after them.", "substrate": {"formula": "Y3TaO7", "space_group": "C222_1", "lattice_lengths_A": [7.451, 10.467, 7.424], "face": "(100)", "cells_in_the_ending": 1, "outer_planes_before_relaxing": "YO, YO at 0.6 Å, O₂ at 0.8 Å, YTa₂O₆ at 2.2 Å (the cut goes through a plane of Y₂O₄, and leaves it partly filled, with YO)", "on_the_relaxed_bare_face": "each element's outermost atom lies at a depth of 0.0 Å for O, 0.2 Å for Y and 1.9 Å for Ta", "hse06_gap_eV": 5.07, "r2scan_rvv10_gap_without_spin_orbit_coupling_eV": 4.06, "spin_orbit_coupling_included": true, "bare_ionisation_energy_eV": 5.73, "bare_electron_affinity_eV": 0.67}, "film": {"formula": "NdAlO3", "space_group": "R-3c", "lattice_lengths_A": [5.316, 5.316, 12.875], "face": "(11-20)", "cells_in_the_ending": 1, "outer_planes_before_relaxing": "O₂, Nd₂Al₂O at 1.2 Å, O at 1.5 Å, O₄ at 2.5 Å (the cut goes through a plane of O₄, and leaves it partly filled, with O₂)", "on_the_relaxed_bare_face": "each element's outermost atom lies at a depth of 0.0 Å for O, 0.9 Å for Nd and 1.1 Å for Al", "note": "The lattice lengths are the unstrained crystal's, and the bare levels the strained film's.", "hse06_gap_eV": 5.68, "r2scan_rvv10_gap_without_spin_orbit_coupling_eV": 4.71, "spin_orbit_coupling_included": true, "bare_ionisation_energy_eV": 8.0, "bare_electron_affinity_eV": 2.32}, "fit": "2 cells of NdAlO₃(11-20) on 1 of Y₃TaO₇(100), with [2-201] along [001], in 77.7 Å² and 250 atoms; the film is strained by −0.3% and −1.4% in the plane and +0.1% along its normal", "values": {"valence_offset_eV": 0.07, "conduction_offset_eV": 0.68, "work_of_separation_J_per_m2": 1.8, "shortest_distance_across_A": 1.84, "interface_dipole_eV": 2.33, "alignment": "between types I and II, as the two valence edges are nearly level"}, "standard_errors": {}, "definitions": {"valence_offset_eV": "The film's valence edge less the substrate's.", "conduction_offset_eV": "The film's conduction edge less the substrate's.", "work_of_separation_J_per_m2": "The energy to part the interface into two relaxed slabs, with the film still strained.", "shortest_distance_across_A": "The shortest distance between an atom of the substrate and one of the film.", "interface_dipole_eV": "How far joining raises the film's levels against the substrate's, from where a common vacuum level puts them."}, "search": ["the learned potential PET-MAD, with D3's dispersion, relaxed 32 placings of 2 pairs of endings, and has a work of separation of 1.96 J/m² for this one", "Y₃TaO₇ ends, before relaxing and in one cell of its face, in YO, YO at 0.6 Å, O₂ at 0.8 Å, YTa₂O₆ at 2.2 Å (the cut goes through a plane of Y₂O₄, and leaves it partly filled, with YO)", "NdAlO₃ ends, before relaxing and in one cell of its face, in O₂, Nd₂Al₂O at 1.2 Å, O at 1.5 Å, O₄ at 2.5 Å (the cut goes through a plane of O₄, and leaves it partly filled, with O₂)", "the potential has no spin, and was given La in place of Nd"], "other_endings": ["in the same DFT with Y₃TaO₇ ending in Y₂, O₄ at 0.5 Å, YTa₂O₆ at 2.0 Å, Y at 2.2 Å (the cut goes through a plane of Y₄O₂, and leaves it partly filled, with Y₂), which ranks 0.86 J/m² behind: valence offset −0.22 eV, conduction offset +0.39 eV, dipole +2.15 eV and work of separation 1.14 J/m², with a bare ionisation energy of 5.62 eV for Y₃TaO₇ and O–Y nearest across (its joined cell's furthest atom, of Nd, moved 1.69 Å; less sure, for a rearranged joined cell, a rearranged bare slab and the start of a reaction or of mixing)"], "bonding": "shortest distance across 1.84 Å (Al–O, the film's atom first); contacts within 1.17 times their covalent radii and 0.7 Å of both atoms' shortest: Al–O 3.9 per nm² at 1.84–1.95 Å, O–Ta 2.6 per nm² at 2.02–2.71 Å, O–Y 10.3 per nm² at 2.21–2.87 Å, Nd–O 2.6 per nm² at 2.60–2.73 Å", "structure": {"cell_A": [[7.424, 0.0, 0.0], [0.0, 10.467, 0.0], [0.0, 0.0, 51.2]], "symbols": "O Y Y O O O Y Ta O O O O O O Ta Y O O O O Y Y Y Y O O O O Y Ta O O O O O O Ta Y O O O O Y Y Y Y O O O O Y Ta O O O O O O Ta Y O O O O Y Y Y Y O O O O Y Ta O O O O O O Ta Y O O O O Y Y Y Y O O O O Y Ta O O O O O O Ta Y O O O Y Y O O O O Nd Nd Al Al O O O O O O Nd Nd Al Al O O O O O O Nd Nd Al Al O O O O O O Nd Nd Al Al O O O O O O Nd Nd Al Al O O O O O O Nd Nd Al Al O O O O O O Nd Nd Al Al O O O O O O Nd Nd Al Al O O O O O O Nd Nd Al Al O O O O O O Nd Nd Al Al O O O O O O Nd Nd Al Al O O O O O O Nd Nd Al Al O O O O O O Nd Nd Al Al O O O O O O Nd Nd Al Al O O O", "substrate_atoms": 110, "positions_from_the_learned_potential_A": [[3.77, 9.03, 6.82], [2.03, 7.79, 7.06], [5.39, 7.5, 7.17], [0.13, 6.5, 7.24], [3.51, 6.34, 7.31], [4.54, 3.68, 7.82], [3.72, 10.34, 8.74], [3.82, 4.97, 8.76], [1.89, 1.14, 8.83], [5.85, 8.8, 8.69], [1.84, 4.64, 8.71], [5.58, 5.99, 8.87], [1.73, 8.83, 8.83], [5.5, 1.01, 9.11], [0.07, 5.37, 8.91], [7.42, 10.43, 9.24], [7.05, 3.77, 9.8], [0.27, 6.44, 10.39], [3.79, 3.91, 10.42], [3.56, 6.52, 10.39], [1.8, 2.71, 10.35], [5.55, 7.63, 10.6], [5.46, 2.42, 10.75], [1.97, 7.98, 10.88], [0.2, 1.31, 11.08], [7.22, 9.14, 11.1], [3.35, 1.37, 11.29], [3.98, 9.22, 11.02], [3.68, 5.2, 12.35], [3.71, 0.0, 12.57], [1.86, 6.69, 12.57], [5.57, 3.78, 12.57], [1.86, 9.76, 12.57], [5.57, 0.7, 12.57], [1.86, 3.88, 12.57], [5.57, 6.58, 12.57], [0.0, 0.0, 12.58], [0.0, 5.23, 12.77], [7.12, 9.13, 13.95], [0.31, 1.34, 13.95], [3.9, 9.18, 14.1], [3.52, 1.29, 14.1], [1.8, 8.03, 14.31], [5.62, 2.43, 14.31], [5.51, 7.67, 14.56], [1.91, 2.8, 14.56], [0.19, 6.52, 14.77], [7.24, 3.95, 14.77], [3.4, 6.57, 14.93], [4.02, 3.9, 14.93], [3.71, 0.0, 16.1], [3.71, 5.23, 16.29], [1.86, 1.45, 16.3], [5.57, 9.01, 16.3], [1.86, 4.53, 16.3], [5.57, 5.94, 16.3], [1.86, 9.12, 16.3], [5.57, 1.35, 16.3], [0.0, 5.23, 16.31], [0.0, 0.0, 16.49], [7.12, 3.9, 17.67], [0.31, 6.57, 17.67], [3.9, 3.95, 17.82], [3.52, 6.52, 17.82], [1.8, 2.8, 18.03], [5.62, 7.67, 18.03], [5.51, 2.43, 18.29], [1.91, 8.03, 18.29], [0.19, 1.29, 18.5], [7.24, 9.18, 18.5], [3.4, 1.34, 18.65], [4.02, 9.13, 18.65], [3.71, 5.23, 19.83], [3.79, 0.01, 20.02], [1.87, 6.64, 20.16], [5.55, 3.76, 20.09], [1.9, 9.85, 20.03], [5.62, 0.69, 19.97], [1.8, 3.85, 20.09], [5.49, 6.59, 19.95], [0.01, 0.01, 20.04], [7.36, 5.2, 20.0], [7.22, 8.9, 21.12], [0.27, 1.26, 21.56], [3.96, 9.1, 21.44], [3.69, 1.34, 21.55], [1.88, 8.17, 21.75], [5.73, 2.69, 22.06], [5.68, 7.63, 21.95], [2.02, 2.64, 22.16], [6.61, 5.41, 22.1], [0.22, 3.49, 23.18], [3.65, 6.91, 23.09], [3.82, 4.08, 22.73], [3.86, 0.13, 23.55], [3.75, 5.28, 24.16], [2.17, 1.52, 23.98], [5.75, 9.32, 23.49], [1.87, 5.51, 24.48], [5.61, 5.73, 24.55], [1.87, 9.43, 23.49], [5.55, 1.52, 23.82], [7.41, 5.19, 23.96], [0.13, 0.5, 24.01], [7.4, 4.28, 25.79], [0.24, 7.18, 23.45], [3.73, 6.95, 25.84], [5.76, 7.98, 25.06], [1.81, 7.92, 24.96], [0.09, 9.34, 25.78], [0.03, 9.84, 44.38], [3.79, 1.3, 44.38], [1.91, 8.19, 43.51], [1.91, 0.34, 43.44], [5.62, 0.34, 43.37], [3.75, 7.99, 43.27], [0.08, 8.4, 43.27], [5.62, 8.19, 43.34], [0.12, 1.57, 42.2], [3.71, 9.58, 42.2], [3.7, 1.77, 41.76], [0.12, 9.38, 41.76], [5.62, 0.34, 40.76], [5.62, 8.19, 40.64], [1.91, 8.19, 40.6], [0.05, 0.34, 40.63], [3.77, 0.34, 40.63], [1.91, 0.34, 40.5], [3.86, 9.41, 39.37], [7.39, 1.74, 39.37], [7.38, 9.59, 39.17], [3.87, 1.56, 39.17], [1.91, 8.19, 38.11], [1.91, 0.34, 37.93], [5.62, 0.34, 37.92], [3.77, 8.19, 37.92], [0.06, 8.19, 37.92], [5.62, 8.19, 37.74], [0.16, 1.63, 36.64], [3.67, 9.52, 36.64], [3.67, 1.67, 36.55], [0.16, 9.48, 36.55], [5.62, 0.34, 35.45], [5.62, 8.19, 35.27], [1.91, 8.19, 35.26], [0.06, 0.34, 35.26], [3.77, 0.34, 35.26], [1.91, 0.34, 35.08], [3.87, 9.48, 33.98], [7.38, 1.67, 33.98], [7.38, 9.52, 33.89], [3.87, 1.63, 33.89], [1.91, 8.19, 32.79], [1.91, 0.34, 32.61], [5.62, 0.34, 32.6], [3.77, 8.19, 32.6], [0.06, 8.19, 32.6], [5.62, 8.19, 32.41], [0.15, 1.59, 31.32], [3.68, 9.56, 31.32], [3.67, 1.71, 31.17], [0.14, 9.45, 31.21], [5.62, 0.37, 30.0], [5.6, 8.19, 29.92], [1.93, 8.19, 29.92], [0.07, 0.36, 29.91], [3.75, 0.34, 29.89], [1.91, 0.34, 29.79], [3.82, 9.43, 28.66], [0.02, 1.75, 28.66], [0.01, 9.6, 28.5], [3.78, 1.55, 28.36], [1.93, 8.23, 27.3], [1.86, 0.39, 27.17], [5.68, 0.39, 27.18], [3.78, 8.21, 27.28], [0.07, 8.2, 27.34], [5.57, 2.89, 27.2], [0.07, 1.41, 26.07], [3.83, 9.64, 25.87], [0.03, 4.61, 44.38], [3.79, 6.54, 44.38], [1.91, 2.96, 43.51], [1.91, 5.58, 43.44], [5.62, 5.58, 43.37], [3.75, 2.75, 43.27], [0.08, 3.16, 43.27], [5.62, 2.96, 43.34], [0.12, 6.8, 42.2], [3.71, 4.35, 42.2], [3.7, 7.01, 41.76], [0.12, 4.14, 41.76], [5.62, 5.57, 40.76], [5.62, 2.96, 40.64], [1.91, 2.96, 40.6], [0.05, 5.58, 40.63], [3.77, 5.57, 40.63], [1.91, 5.58, 40.5], [3.86, 4.18, 39.37], [7.39, 6.97, 39.37], [7.38, 4.36, 39.17], [3.87, 6.79, 39.17], [1.91, 2.95, 38.11], [1.91, 5.57, 37.93], [5.62, 5.58, 37.92], [3.77, 2.96, 37.92], [0.06, 2.96, 37.92], [5.62, 2.96, 37.74], [0.16, 6.86, 36.64], [3.67, 4.28, 36.64], [3.67, 6.9, 36.55], [0.16, 4.25, 36.55], [5.62, 5.57, 35.45], [5.62, 2.96, 35.27], [1.91, 2.96, 35.26], [0.06, 5.57, 35.26], [3.77, 5.57, 35.26], [1.91, 5.58, 35.08], [3.87, 4.25, 33.98], [7.38, 6.9, 33.98], [7.38, 4.28, 33.89], [3.87, 6.86, 33.89], [1.91, 2.95, 32.79], [1.91, 5.57, 32.61], [5.62, 5.58, 32.6], [3.77, 2.96, 32.6], [0.06, 2.96, 32.6], [5.62, 2.96, 32.41], [0.16, 6.82, 31.34], [3.68, 4.33, 31.32], [3.67, 6.93, 31.22], [0.14, 4.2, 31.2], [5.63, 5.57, 30.03], [5.66, 2.96, 29.89], [1.87, 2.95, 29.87], [0.07, 5.58, 29.93], [3.75, 5.58, 29.92], [1.91, 5.55, 29.81], [3.83, 4.22, 28.64], [0.03, 6.98, 28.72], [7.42, 4.33, 28.47], [3.81, 6.83, 28.54], [1.94, 2.95, 27.26], [1.85, 5.48, 27.19], [5.66, 5.48, 27.19], [3.77, 3.06, 27.27], [0.03, 2.93, 27.03], [5.63, 8.19, 27.27], [0.09, 6.81, 26.11], [3.77, 4.28, 25.88]], "relaxed_positions_A": [[3.77, 9.03, 6.82], [2.03, 7.79, 7.06], [5.39, 7.5, 7.17], [0.13, 6.5, 7.24], [3.51, 6.34, 7.31], [4.54, 3.68, 7.82], [3.72, 10.34, 8.74], [3.82, 4.97, 8.76], [1.89, 1.14, 8.83], [5.85, 8.8, 8.69], [1.84, 4.64, 8.71], [5.58, 5.99, 8.87], [1.73, 8.83, 8.83], [5.5, 1.01, 9.11], [0.07, 5.37, 8.91], [7.42, 10.43, 9.24], [7.05, 3.77, 9.8], [0.27, 6.44, 10.39], [3.79, 3.91, 10.42], [3.56, 6.52, 10.39], [1.8, 2.71, 10.35], [5.55, 7.63, 10.6], [5.46, 2.42, 10.75], [1.97, 7.98, 10.88], [0.2, 1.31, 11.08], [7.22, 9.14, 11.1], [3.35, 1.37, 11.29], [3.98, 9.22, 11.02], [3.68, 5.2, 12.35], [3.71, 0.0, 12.57], [1.86, 6.69, 12.57], [5.57, 3.78, 12.57], [1.86, 9.76, 12.57], [5.57, 0.7, 12.57], [1.86, 3.88, 12.57], [5.57, 6.58, 12.57], [0.0, 0.0, 12.58], [0.0, 5.23, 12.77], [7.12, 9.13, 13.95], [0.31, 1.34, 13.95], [3.9, 9.18, 14.1], [3.52, 1.29, 14.1], [1.8, 8.03, 14.31], [5.62, 2.43, 14.31], [5.51, 7.67, 14.56], [1.91, 2.8, 14.56], [0.19, 6.52, 14.77], [7.24, 3.95, 14.77], [3.4, 6.57, 14.93], [4.02, 3.9, 14.93], [3.71, 0.0, 16.1], [3.71, 5.23, 16.29], [1.86, 1.45, 16.3], [5.57, 9.01, 16.3], [1.86, 4.53, 16.3], [5.57, 5.94, 16.3], [1.86, 9.12, 16.3], [5.57, 1.35, 16.3], [0.0, 5.23, 16.31], [0.0, 0.0, 16.49], [7.12, 3.9, 17.67], [0.31, 6.57, 17.67], [3.9, 3.95, 17.82], [3.52, 6.52, 17.82], [1.8, 2.8, 18.03], [5.62, 7.67, 18.03], [5.51, 2.43, 18.29], [1.91, 8.03, 18.29], [0.19, 1.29, 18.5], [7.24, 9.18, 18.5], [3.4, 1.34, 18.65], [4.02, 9.13, 18.65], [3.71, 5.23, 19.83], [3.78, 0.01, 20.03], [1.87, 6.65, 20.14], [5.54, 3.75, 20.08], [1.89, 9.85, 20.03], [5.61, 0.68, 19.96], [1.81, 3.85, 20.09], [5.5, 6.58, 19.94], [0.01, 0.01, 20.05], [7.36, 5.2, 20.0], [7.21, 8.9, 21.12], [0.28, 1.26, 21.55], [3.96, 9.08, 21.42], [3.67, 1.33, 21.55], [1.89, 8.17, 21.75], [5.73, 2.72, 22.07], [5.67, 7.62, 21.95], [2.02, 2.65, 22.18], [6.64, 5.41, 22.09], [0.21, 3.48, 23.17], [3.63, 6.87, 23.02], [3.84, 4.05, 22.78], [3.85, 0.14, 23.58], [3.74, 5.31, 24.17], [2.16, 1.53, 24.0], [5.72, 9.31, 23.49], [1.86, 5.51, 24.47], [5.61, 5.7, 24.57], [1.88, 9.43, 23.48], [5.56, 1.52, 23.81], [7.42, 5.17, 23.99], [0.13, 0.51, 24.03], [7.41, 4.25, 25.77], [0.19, 7.18, 23.49], [3.71, 7.0, 25.78], [5.81, 7.97, 25.04], [1.78, 7.93, 24.97], [0.12, 9.32, 25.76], [0.03, 9.84, 44.33], [3.8, 1.3, 44.33], [1.91, 8.19, 43.46], [1.91, 0.34, 43.39], [5.62, 0.34, 43.32], [3.75, 7.99, 43.22], [0.08, 8.4, 43.22], [5.62, 8.19, 43.29], [0.12, 1.57, 42.15], [3.71, 9.58, 42.15], [3.7, 1.77, 41.71], [0.13, 9.38, 41.71], [5.62, 0.34, 40.7], [5.62, 8.19, 40.58], [1.91, 8.19, 40.55], [0.05, 0.34, 40.58], [3.78, 0.34, 40.58], [1.91, 0.34, 40.45], [3.86, 9.41, 39.32], [7.39, 1.74, 39.32], [7.38, 9.59, 39.12], [3.87, 1.56, 39.12], [1.91, 8.19, 38.06], [1.91, 0.34, 37.88], [5.62, 0.34, 37.87], [3.77, 8.19, 37.87], [0.06, 8.19, 37.87], [5.63, 8.19, 37.69], [0.16, 1.63, 36.59], [3.67, 9.52, 36.59], [3.67, 1.67, 36.5], [0.16, 9.48, 36.5], [5.63, 0.34, 35.4], [5.62, 8.19, 35.22], [1.91, 8.19, 35.21], [0.06, 0.34, 35.21], [3.77, 0.34, 35.21], [1.91, 0.34, 35.02], [3.87, 9.48, 33.93], [7.38, 1.67, 33.93], [7.38, 9.52, 33.84], [3.87, 1.63, 33.84], [1.91, 8.19, 32.74], [1.91, 0.34, 32.56], [5.62, 0.34, 32.55], [3.77, 8.19, 32.55], [0.06, 8.19, 32.55], [5.63, 8.19, 32.36], [0.19, 1.54, 31.32], [3.65, 9.62, 31.33], [3.64, 1.77, 31.07], [0.16, 9.41, 31.12], [5.61, 0.39, 30.01], [5.6, 8.18, 29.9], [1.93, 8.19, 29.9], [0.07, 0.37, 29.89], [3.75, 0.33, 29.86], [1.91, 0.33, 29.7], [3.86, 9.34, 28.72], [-0.0, 1.82, 28.7], [-0.03, 9.67, 28.43], [3.79, 1.46, 28.26], [1.93, 8.24, 27.35], [1.86, 0.36, 27.21], [5.67, 0.38, 27.21], [3.78, 8.2, 27.27], [0.07, 8.2, 27.35], [5.56, 2.88, 27.16], [0.08, 1.38, 26.11], [3.79, 9.74, 25.94], [0.03, 4.61, 44.33], [3.8, 6.54, 44.33], [1.91, 2.96, 43.46], [1.91, 5.58, 43.39], [5.62, 5.58, 43.32], [3.75, 2.75, 43.22], [0.08, 3.16, 43.22], [5.62, 2.96, 43.29], [0.12, 6.8, 42.15], [3.71, 4.35, 42.15], [3.7, 7.01, 41.71], [0.13, 4.14, 41.71], [5.62, 5.57, 40.7], [5.62, 2.96, 40.58], [1.91, 2.96, 40.55], [0.05, 5.58, 40.58], [3.78, 5.57, 40.58], [1.91, 5.58, 40.45], [3.86, 4.18, 39.32], [7.39, 6.97, 39.32], [7.38, 4.36, 39.12], [3.87, 6.79, 39.12], [1.91, 2.95, 38.06], [1.91, 5.57, 37.88], [5.62, 5.58, 37.87], [3.77, 2.96, 37.87], [0.06, 2.96, 37.87], [5.63, 2.96, 37.69], [0.16, 6.86, 36.59], [3.67, 4.28, 36.59], [3.67, 6.9, 36.5], [0.16, 4.25, 36.5], [5.63, 5.57, 35.4], [5.62, 2.96, 35.22], [1.91, 2.96, 35.21], [0.06, 5.57, 35.21], [3.77, 5.57, 35.21], [1.91, 5.58, 35.02], [3.87, 4.25, 33.93], [7.38, 6.9, 33.93], [7.38, 4.28, 33.84], [3.87, 6.86, 33.84], [1.91, 2.95, 32.74], [1.91, 5.57, 32.56], [5.62, 5.58, 32.55], [3.77, 2.96, 32.55], [0.06, 2.96, 32.55], [5.63, 2.96, 32.36], [0.2, 6.76, 31.35], [3.64, 4.38, 31.33], [3.64, 6.99, 31.12], [0.17, 4.15, 31.1], [5.63, 5.58, 30.07], [5.67, 2.97, 29.87], [1.88, 2.95, 29.86], [0.07, 5.59, 29.89], [3.76, 5.57, 29.88], [1.91, 5.54, 29.68], [3.88, 4.14, 28.7], [-0.01, 7.07, 28.78], [7.36, 4.4, 28.4], [3.86, 6.73, 28.43], [1.93, 2.97, 27.31], [1.85, 5.44, 27.2], [5.64, 5.45, 27.16], [3.77, 3.04, 27.28], [0.01, 2.92, 27.04], [5.63, 8.21, 27.23], [0.11, 6.77, 26.17], [3.75, 4.34, 25.95]], "largest_force_eV_per_A": 0.035}, "notes_on_the_results": {"warnings": ["The slab of Y₃TaO₇ carries a field, by which its levels are put 0.14 eV higher at the interface than in its middle. The values are less sure for that.", "Y₃TaO₇'s bare levels, and so the dipole, are those of its partly filled plane, and may be far from a real surface's. So may the line-up, where the crystals hardly bond.", "In the slab of NdAlO₃, the elements' potentials have shifted from the bulk's by amounts that differ by 0.32 eV, and their mean places its edges.", "NdAlO₃'s bare levels, and so the dipole, are those of its partly filled plane, and may be far from a real surface's. So may the line-up, where the crystals hardly bond.", "The joined cell has rearranged, moving an atom of O in Y₃TaO₇ by 1.8 Å, and another search could end elsewhere."]}, "run_times": ["structure search with the learned potential PET-MAD and D3 (250 atoms): 1,090 s on 16 vCPUs (AMD EPYC).", "r²SCAN+rVV10 potentials and edges of a bulk crystal in our DFT code, 2 runs (10 to 22 atoms): 5 to 15 s each on 16 vCPUs (AMD EPYC).", "HSE06 band edges of a bulk crystal in our DFT code (22 atoms): 13 s on 60 vCPUs (AMD EPYC).", "HSE06 band edges of a bulk crystal in our DFT code (10 atoms): 22 s on 16 vCPUs (AMD EPYC).", "r²SCAN+rVV10 relaxation of a slab in our DFT code, 5 runs (110 to 250 atoms): 139 to 1,133 s each on 16 vCPUs (Intel Xeon).", "r²SCAN+rVV10 single point of a slab in our DFT code, 5 runs (110 to 250 atoms): 94 to 392 s each on 16 vCPUs (Intel Xeon)."]}